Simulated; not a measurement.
{"material": "Pnma Sb₂S₃(100) on P-43m Cu₃VSe₄(110)", "family": "junctions of semiconductors and insulators", "design": {"substrate": "Cu3VSe4", "film": "Sb2S3", "fit": 1}, "method": "One abrupt interface between two stoichiometric slabs in vacuum, at 0 K, with the film strained to the substrate. Indices are on the axes of each space group's standard setting. Each crystal was relaxed beforehand in r²SCAN+rVV10 in VASP. The learned potential PET-MAD ranked its faces and endings, and with D3 chose the arrangement, and but for magnetic metals and some other magnets set the film's thinning and inner displacements and each slab's far face, which DFT holds as they are. r²SCAN+rVV10 in our DFT code (PAW, 480 eV, dipole correction) relaxed up to 6 Å on each side of the interface, and the same atoms of each slab alone, for up to three pairs of endings. The values are those of the pair with the highest work of separation less the cost of its two cuts, which is the potential's less what the bare slabs gain in DFT. Band edges are those of the unstrained bulk crystals in HSE06, plus any spin–orbit shift from r²SCAN in VASP, lined up by the atoms' potentials in each slab's middle, and followed to the interface along any field there.", "check_against_measurements": {"summary": "The valence offsets were compared with published measurements on 103 pairs, whatever face was measured, and the conduction offsets on 40, many of them derived from measured gaps. They were 0.91 and 0.93 eV off (root mean square). Half of the valence offsets were within 0.38 eV, but 19 missed by over 1 eV, and the worst by 3.9 eV. Sorted afterwards, those with a face that is said to be made neutral by a partly filled plane, or with a warning of a field, did no better than predicting no change, and those with a gap of over 6 eV were about 1.2 eV off. The work and the dipole are unchecked. About a fifth of the library was added after this comparison: most of its magnets, ordered alloys and semimetals, every crystal of over 24 atoms, and those with Pr, Nd or a noble gas.", "properties": {"valence offset": {"bar": "missed, with a mean error in a change of 0.92 eV, against a bar of 0.35 and 1.76 for predicting no change", "least_change_taken_as_resolved": "0.95 eV"}, "conduction offset": {"bar": "missed, with a mean error in a change of 0.70 eV, against a bar of 0.35 and 1.42 for predicting no change", "least_change_taken_as_resolved": "0.95 eV"}}}, "warnings": ["Nothing tests how far the two crystals would react in time, or whether this interface could be grown. Other faces, endings or oxygen contents can give very different values."], "caution": "Some of these results are doubtful; see the notes after them.", "substrate": {"formula": "Cu3VSe4", "space_group": "P-43m", "lattice_lengths_A": [5.546, 5.546, 5.546], "face": "(110)", "cells_in_the_ending": 1, "outer_planes_before_relaxing": "CuSe, CuVSe₂ at 2.0 Å (the cut goes through a plane of Cu₂Se₂, and leaves it partly filled, with CuSe)", "on_the_relaxed_bare_face": "each element's outermost atom lies at a depth of 0.0 Å for Se, 0.3 Å for Cu and 1.9 Å for V", "hse06_gap_eV": 1.7, "r2scan_rvv10_gap_without_spin_orbit_coupling_eV": 0.99, "spin_orbit_coupling_included": true, "bare_ionisation_energy_eV": 5.08, "bare_electron_affinity_eV": 3.38}, "film": {"formula": "Sb2S3", "space_group": "Pnma", "lattice_lengths_A": [11.443, 3.839, 11.22], "face": "(100)", "cells_in_the_ending": 1, "outer_planes_before_relaxing": "S, SbS at 0.8 Å, SbS at 1.9 Å, SbS at 2.8 Å", "on_the_relaxed_bare_face": "each element's outermost atom lies at a depth of 0.0 Å for S and 0.7 Å for Sb", "note": "The lattice lengths are the unstrained crystal's, and the bare levels the strained film's.", "hse06_gap_eV": 1.78, "r2scan_rvv10_gap_without_spin_orbit_coupling_eV": 1.47, "spin_orbit_coupling_included": true, "bare_ionisation_energy_eV": 5.8, "bare_electron_affinity_eV": 4.01}, "fit": "2 cells of Sb₂S₃(100) on 2 of Cu₃VSe₄(110), with [010] along [1-10], in 87.0 Å² and 176 atoms; the film is strained by +2.2% and −1.1% in the plane and −0.5% along its normal", "values": {"valence_offset_eV": -1.18, "conduction_offset_eV": -1.1, "work_of_separation_J_per_m2": 0.47, "shortest_distance_across_A": 2.2, "interface_dipole_eV": -0.47, "alignment": "staggered (type II), with the lower conduction edge in Sb₂S₃ and the higher valence edge in Cu₃VSe₄"}, "standard_errors": {}, "definitions": {"valence_offset_eV": "The film's valence edge less the substrate's.", "conduction_offset_eV": "The film's conduction edge less the substrate's.", "work_of_separation_J_per_m2": "The energy to part the interface into two relaxed slabs, with the film still strained.", "shortest_distance_across_A": "The shortest distance between an atom of the substrate and one of the film.", "interface_dipole_eV": "How far joining raises the film's levels against the substrate's, from where a common vacuum level puts them."}, "search": ["the learned potential PET-MAD, with D3's dispersion, relaxed 32 placings, and has a work of separation of 0.56 J/m² for this one", "Cu₃VSe₄ ends, before relaxing and in one cell of its face, in CuSe, CuVSe₂ at 2.0 Å (the cut goes through a plane of Cu₂Se₂, and leaves it partly filled, with CuSe)", "Sb₂S₃ ends, before relaxing and in one cell of its face, in S, SbS at 0.8 Å, SbS at 1.9 Å, SbS at 2.8 Å"], "other_endings": [], "bonding": "shortest distance across 2.20 Å (S–Cu, the film's atom first); contacts within 1.17 times their covalent radii and 0.7 Å of both atoms' shortest: S–Cu 2.3 per nm² at 2.20–2.22 Å, Sb–Cu 1.1 per nm² at 2.85 Å", "structure": {"cell_A": [[0.0, 7.844, 0.0], [-11.093, 0.0, 0.0], [0.0, 0.0, 60.48]], "symbols": "Cu Se Cu V Se Se Se Cu Cu Se Cu V Se Se Se Cu Cu Se Cu V Se Se Se Cu Cu Se Cu V Se Se Se Cu Cu Se Cu V Se Se Se Cu Cu Se Cu V Se Se Se Cu Cu Se Cu V Se Se Se Cu Cu Se Cu V Se Se Se Cu Cu Se Cu V Se Se Se Cu Cu Se Cu V Se Se Se Cu Cu Se Cu V Se Se Se Cu Cu Se Cu V Se Se Se Cu S Sb S S Sb Sb S S Sb S S Sb S S Sb Sb S S Sb S S Sb S S Sb Sb S S Sb S S Sb S S Sb Sb S S Sb S S Sb S S Sb Sb S S Sb S S Sb S S Sb Sb S S Sb S S Sb S S Sb Sb S S Sb S S Sb S S Sb Sb S S Sb S", "substrate_atoms": 96, "positions_from_the_learned_potential_A": [[-2.46, 2.01, 7.2], [-1.44, 0.02, 6.74], [-5.55, 0.0, 8.65], [-2.79, 7.82, 8.68], [-4.17, 1.98, 8.73], [-4.08, 5.95, 8.6], [-1.42, 7.82, 10.59], [-2.81, 5.87, 10.62], [-2.75, 1.95, 10.65], [-1.42, 3.93, 10.68], [-5.55, 3.92, 12.6], [-2.77, 3.92, 12.6], [-4.13, 5.84, 12.6], [-4.13, 2.0, 12.6], [-1.42, 3.92, 14.52], [-2.77, 1.96, 14.56], [-2.77, 5.88, 14.56], [-1.42, 0.0, 14.6], [-5.55, 0.0, 16.52], [-2.77, 0.0, 16.52], [-4.13, 1.92, 16.52], [-4.13, 5.92, 16.52], [-1.42, 0.0, 18.44], [-2.77, 5.88, 18.48], [-2.77, 1.96, 18.48], [-1.42, 3.92, 18.52], [-5.55, 3.92, 20.44], [-2.77, 3.92, 20.44], [-4.13, 5.84, 20.44], [-4.13, 2.0, 20.44], [-1.42, 3.92, 22.36], [-2.77, 1.96, 22.4], [-2.77, 5.88, 22.4], [-1.42, 0.0, 22.44], [-5.55, 0.0, 24.36], [-2.77, 0.0, 24.36], [-4.13, 1.92, 24.36], [-4.13, 5.92, 24.36], [-1.43, 0.01, 26.28], [-2.81, 5.91, 26.39], [-2.82, 1.96, 26.32], [-1.46, 3.92, 26.27], [-5.48, 4.03, 28.3], [-2.74, 3.84, 28.26], [-3.96, 5.87, 28.52], [-4.16, 2.04, 28.27], [-1.35, 3.47, 30.0], [-2.67, 5.38, 30.48], [-8.0, 2.01, 7.2], [-6.98, 0.02, 6.74], [-0.0, 0.0, 8.65], [-8.33, 7.82, 8.68], [-9.72, 1.98, 8.73], [-9.63, 5.95, 8.6], [-6.97, 7.82, 10.59], [-8.36, 5.87, 10.62], [-8.3, 1.95, 10.65], [-6.96, 3.93, 10.68], [0.0, 3.92, 12.6], [-8.32, 3.92, 12.6], [-9.68, 5.84, 12.6], [-9.68, 2.0, 12.6], [-6.96, 3.92, 14.52], [-8.32, 1.96, 14.56], [-8.32, 5.88, 14.56], [-6.96, 0.0, 14.6], [0.0, 0.0, 16.52], [-8.32, 0.0, 16.52], [-9.68, 1.92, 16.52], [-9.68, 5.92, 16.52], [-6.96, 0.0, 18.44], [-8.32, 5.88, 18.48], [-8.32, 1.96, 18.48], [-6.96, 3.92, 18.52], [0.0, 3.92, 20.44], [-8.32, 3.92, 20.44], [-9.68, 5.84, 20.44], [-9.68, 2.0, 20.44], [-6.96, 3.92, 22.36], [-8.32, 1.96, 22.4], [-8.32, 5.88, 22.4], [-6.96, 0.0, 22.44], [0.0, 0.0, 24.36], [-8.32, 0.0, 24.36], [-9.68, 1.92, 24.36], [-9.68, 5.92, 24.36], [-6.96, 0.01, 26.27], [-8.27, 5.87, 26.29], [-8.28, 2.0, 26.29], [-6.88, 3.94, 26.34], [-11.04, 3.84, 28.13], [-8.26, 3.91, 28.23], [-9.71, 5.81, 28.2], [-9.53, 2.01, 28.31], [-6.99, 3.96, 30.18], [-9.07, 5.13, 30.35], [-4.93, 6.64, 53.74], [-3.32, 4.67, 53.07], [-7.76, 4.68, 52.96], [-1.44, 6.64, 51.94], [-6.68, 6.64, 51.78], [-10.41, 4.67, 51.12], [-4.19, 4.68, 50.79], [-9.09, 6.64, 50.08], [-2.48, 6.63, 49.71], [-0.73, 4.68, 49.05], [-6.33, 6.63, 48.05], [-8.05, 4.64, 47.4], [-3.59, 4.68, 47.11], [-9.8, 6.63, 46.29], [-4.81, 6.63, 46.02], [-0.96, 4.65, 45.41], [-7.07, 4.66, 45.14], [-2.19, 6.62, 44.32], [-8.82, 6.65, 44.03], [-10.54, 4.66, 43.38], [-4.99, 6.62, 42.35], [-3.27, 4.69, 41.72], [-7.73, 4.65, 41.42], [-1.51, 6.62, 40.6], [-6.51, 6.61, 40.32], [-10.36, 4.67, 39.72], [-4.24, 4.67, 39.45], [-9.13, 6.64, 38.63], [-2.5, 6.59, 38.34], [-0.78, 4.67, 37.69], [-6.29, 6.51, 36.62], [-7.85, 4.6, 36.18], [-3.53, 4.76, 35.62], [-9.62, 6.67, 34.98], [-4.78, 6.6, 34.42], [-1.46, 4.79, 34.08], [-7.1, 4.51, 33.8], [-2.6, 6.28, 32.5], [-8.79, 6.73, 32.63], [-10.34, 4.79, 32.12], [-4.93, 2.72, 53.74], [-3.32, 0.75, 53.07], [-7.76, 0.76, 52.96], [-1.44, 2.72, 51.94], [-6.68, 2.72, 51.78], [-10.41, 0.75, 51.12], [-4.19, 0.76, 50.79], [-9.09, 2.72, 50.08], [-2.48, 2.71, 49.71], [-0.73, 0.75, 49.05], [-6.33, 2.7, 48.05], [-8.05, 0.72, 47.4], [-3.59, 0.76, 47.11], [-9.8, 2.71, 46.29], [-4.81, 2.71, 46.02], [-0.96, 0.73, 45.41], [-7.07, 0.74, 45.14], [-2.19, 2.69, 44.32], [-8.82, 2.73, 44.03], [-10.54, 0.74, 43.38], [-4.99, 2.7, 42.35], [-3.27, 0.77, 41.72], [-7.73, 0.73, 41.42], [-1.51, 2.7, 40.6], [-6.51, 2.69, 40.32], [-10.36, 0.75, 39.72], [-4.24, 0.75, 39.45], [-9.13, 2.71, 38.63], [-2.5, 2.67, 38.34], [-0.78, 0.74, 37.69], [-6.14, 2.76, 36.76], [-8.09, 0.57, 36.07], [-3.64, 0.59, 35.62], [-9.97, 2.53, 34.89], [-4.94, 2.54, 34.61], [-0.67, 0.91, 34.04], [-6.95, 0.84, 33.87], [-2.1, 2.66, 33.03], [-8.75, 2.82, 32.71], [-10.53, 0.61, 31.9]], "relaxed_positions_A": [[-2.46, 2.01, 7.2], [-1.44, 0.02, 6.74], [-5.55, 0.0, 8.65], [-2.79, 7.82, 8.68], [-4.17, 1.98, 8.73], [-4.08, 5.95, 8.6], [-1.42, 7.82, 10.59], [-2.81, 5.87, 10.62], [-2.75, 1.95, 10.65], [-1.42, 3.93, 10.68], [-5.55, 3.92, 12.6], [-2.77, 3.92, 12.6], [-4.13, 5.84, 12.6], [-4.13, 2.0, 12.6], [-1.42, 3.92, 14.52], [-2.77, 1.96, 14.56], [-2.77, 5.88, 14.56], [-1.42, 0.0, 14.6], [-5.55, 0.0, 16.52], [-2.77, 0.0, 16.52], [-4.13, 1.92, 16.52], [-4.13, 5.92, 16.52], [-1.42, 0.0, 18.44], [-2.77, 5.88, 18.48], [-2.77, 1.96, 18.48], [-1.42, 3.92, 18.52], [-5.55, 3.92, 20.44], [-2.77, 3.92, 20.44], [-4.13, 5.84, 20.44], [-4.13, 2.0, 20.44], [-1.42, 3.92, 22.36], [-2.77, 1.96, 22.4], [-2.77, 5.88, 22.4], [-1.42, 0.0, 22.44], [-5.55, 0.0, 24.36], [-2.77, 0.0, 24.36], [-4.13, 1.92, 24.36], [-4.13, 5.92, 24.36], [-1.43, 0.0, 26.28], [-2.8, 5.9, 26.39], [-2.82, 1.95, 26.32], [-1.46, 3.91, 26.28], [-5.5, 3.99, 28.28], [-2.76, 3.83, 28.26], [-3.99, 5.85, 28.52], [-4.17, 2.01, 28.27], [-1.39, 3.48, 30.04], [-2.7, 5.38, 30.48], [-8.0, 2.01, 7.2], [-6.98, 0.02, 6.74], [-0.0, 0.0, 8.65], [-8.33, 7.82, 8.68], [-9.72, 1.98, 8.73], [-9.63, 5.95, 8.6], [-6.97, 7.82, 10.59], [-8.36, 5.87, 10.62], [-8.3, 1.95, 10.65], [-6.96, 3.93, 10.68], [0.0, 3.92, 12.6], [-8.32, 3.92, 12.6], [-9.68, 5.84, 12.6], [-9.68, 2.0, 12.6], [-6.96, 3.92, 14.52], [-8.32, 1.96, 14.56], [-8.32, 5.88, 14.56], [-6.96, 0.0, 14.6], [0.0, 0.0, 16.52], [-8.32, 0.0, 16.52], [-9.68, 1.92, 16.52], [-9.68, 5.92, 16.52], [-6.96, 0.0, 18.44], [-8.32, 5.88, 18.48], [-8.32, 1.96, 18.48], [-6.96, 3.92, 18.52], [0.0, 3.92, 20.44], [-8.32, 3.92, 20.44], [-9.68, 5.84, 20.44], [-9.68, 2.0, 20.44], [-6.96, 3.92, 22.36], [-8.32, 1.96, 22.4], [-8.32, 5.88, 22.4], [-6.96, 0.0, 22.44], [0.0, 0.0, 24.36], [-8.32, 0.0, 24.36], [-9.68, 1.92, 24.36], [-9.68, 5.92, 24.36], [-6.94, 0.0, 26.28], [-8.28, 5.88, 26.29], [-8.26, 1.98, 26.28], [-6.89, 3.95, 26.33], [-11.06, 3.82, 28.15], [-8.29, 3.9, 28.2], [-9.74, 5.81, 28.18], [-9.55, 1.99, 28.26], [-7.01, 3.92, 30.18], [-9.09, 5.09, 30.31], [-4.93, 6.68, 53.74], [-3.32, 4.71, 53.07], [-7.75, 4.72, 52.96], [-1.44, 6.68, 51.94], [-6.67, 6.67, 51.78], [-10.4, 4.71, 51.12], [-4.18, 4.72, 50.79], [-9.09, 6.67, 50.08], [-2.48, 6.67, 49.71], [-0.73, 4.71, 49.05], [-6.33, 6.66, 48.04], [-8.05, 4.68, 47.4], [-3.59, 4.71, 47.11], [-9.8, 6.67, 46.29], [-4.81, 6.67, 46.02], [-0.96, 4.69, 45.41], [-7.07, 4.7, 45.14], [-2.19, 6.65, 44.32], [-8.82, 6.68, 44.03], [-10.54, 4.7, 43.38], [-4.99, 6.66, 42.34], [-3.26, 4.73, 41.72], [-7.73, 4.69, 41.42], [-1.51, 6.66, 40.6], [-6.51, 6.65, 40.32], [-10.36, 4.71, 39.72], [-4.24, 4.71, 39.45], [-9.13, 6.67, 38.63], [-2.5, 6.63, 38.33], [-0.78, 4.7, 37.69], [-6.27, 6.53, 36.63], [-7.85, 4.64, 36.15], [-3.5, 4.83, 35.67], [-9.58, 6.72, 34.97], [-4.73, 6.62, 34.42], [-1.44, 4.81, 34.08], [-7.11, 4.53, 33.78], [-2.6, 6.29, 32.5], [-8.81, 6.76, 32.59], [-10.34, 4.84, 32.1], [-4.93, 2.76, 53.74], [-3.32, 0.79, 53.07], [-7.75, 0.79, 52.96], [-1.44, 2.76, 51.94], [-6.67, 2.75, 51.78], [-10.4, 0.79, 51.12], [-4.18, 0.79, 50.79], [-9.09, 2.75, 50.08], [-2.48, 2.74, 49.71], [-0.73, 0.79, 49.05], [-6.33, 2.74, 48.04], [-8.05, 0.76, 47.4], [-3.59, 0.79, 47.11], [-9.8, 2.75, 46.29], [-4.81, 2.75, 46.02], [-0.96, 0.77, 45.41], [-7.07, 0.77, 45.14], [-2.19, 2.73, 44.32], [-8.82, 2.76, 44.03], [-10.54, 0.77, 43.38], [-4.99, 2.74, 42.34], [-3.26, 0.81, 41.72], [-7.73, 0.76, 41.42], [-1.51, 2.73, 40.6], [-6.51, 2.72, 40.32], [-10.36, 0.79, 39.72], [-4.24, 0.78, 39.45], [-9.13, 2.75, 38.63], [-2.5, 2.71, 38.33], [-0.78, 0.78, 37.69], [-6.13, 2.82, 36.78], [-8.06, 0.61, 36.05], [-3.63, 0.63, 35.65], [-9.95, 2.55, 34.91], [-4.92, 2.57, 34.63], [-0.65, 0.92, 34.04], [-6.91, 0.9, 33.87], [-2.13, 2.68, 33.09], [-8.75, 2.86, 32.65], [-10.56, 0.62, 31.89]], "largest_force_eV_per_A": 0.013}, "notes_on_the_results": {"warnings": ["Cu₃VSe₄'s bare levels, and so the dipole, are those of its partly filled plane, and may be far from a real surface's. So may the line-up, where the crystals hardly bond."]}, "run_times": ["structure search with the learned potential PET-MAD and D3 (176 atoms): 234 s on 16 vCPUs (Intel Xeon).", "r²SCAN+rVV10 potentials and edges of a bulk crystal in our DFT code, 2 runs (8 to 20 atoms): 6 s each on 16 vCPUs (AMD EPYC, Intel Xeon).", "HSE06 band edges of a bulk crystal in our DFT code, 2 runs (8 to 20 atoms): 11 to 18 s each on 16 vCPUs (AMD EPYC, Intel Xeon).", "r²SCAN+rVV10 relaxation of a slab in our DFT code, 3 runs (80 to 176 atoms): 75 to 673 s each on 16 vCPUs (AMD EPYC, Intel Xeon).", "r²SCAN+rVV10 single point of a slab in our DFT code, 3 runs (80 to 176 atoms): 90 to 1,341 s each on 16 vCPUs (AMD EPYC, Intel Xeon)."]}